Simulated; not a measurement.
{"material": "Cmcm VB(010) on F-43m CdSe(110)", "family": "metals on semiconductors and insulators", "design": {"substrate": "CdSe F-43m", "film": "VB", "fit": 1}, "method": "One abrupt interface between two stoichiometric slabs in vacuum, at 0 K, with the film strained to the substrate. Indices are on the axes of each space group's standard setting. Each crystal was relaxed beforehand in r²SCAN+rVV10 in VASP. The learned potential PET-MAD ranked its faces and endings, and with D3 chose the arrangement, and but for magnetic metals and some other magnets set the film's thinning and inner displacements and each slab's far face, which DFT holds as they are. r²SCAN+rVV10 in our DFT code (PAW, 480 eV, dipole correction) relaxed up to 6 Å on each side of the interface, and the same atoms of each slab alone, for up to three pairs of endings. The values are those of the pair with the highest work of separation less the cost of its two cuts, which is the potential's less what the bare slabs gain in DFT. Band edges are those of the unstrained bulk crystals in HSE06, plus any spin–orbit shift from r²SCAN in VASP, lined up by the atoms' potentials in each slab's middle, and followed to the interface along any field there.", "check_against_measurements": {"summary": "The barriers were compared with published measurements on 249 pairs, whatever face was measured and with a pair's two barriers related by its measured gap, and were 0.45 eV off for electrons and 0.53 for holes (root mean square), with the largest misses on wide gaps. Their differences between two substrates under one metal beat predicting none, though for electrons only narrowly without the gaps of over 5 eV, but those between two metals on one substrate didn't: they were 0.44 eV off against 0.38, though 70% of those measured at 0.2 eV or more had the right sign. The works were compared with those of 62 pairs, mostly from liquid drops on ceramics or glass and then raised by 28% (the median by which the solid metals' calculated surface energies exceed their liquids' measured surface tensions), and were 0.76 J/m² too high on average, most of all on nitrides, SiC and diamond, and their differences were worse than predicting none (1.04 against 0.54 J/m²). The dipole is unchecked. Where two metals' barriers were calculated to differ by 0.65 eV or more, the measured difference was typically a third of that, so a ranking of metals is the calculation's, and may not hold in real contacts. The 25 electron barriers that were calculated at 0.6 eV or less, with 1.5 eV or more for holes, were 0.5 eV too low on average. About a fifth of the library was added after this comparison: most of its magnets, ordered alloys and semimetals, every crystal of over 24 atoms, and those with Pr, Nd or a noble gas. Eleven electron barriers with those metals, seven of them Cr's, were then 0.77 eV off, or 0.43 without Cr on BN, which was 2.2 eV too low. Three more were stopped unfinished.", "properties": {"electron barrier": {"bar": "missed, with an error in a change of substrate of 0.63 eV, against a bar of 0.40 and 1.31 for predicting no change", "least_change_taken_as_resolved": "0.65 eV"}, "hole barrier": {"bar": "missed, with an error in a change of substrate of 0.80 eV, against a bar of 0.40 and 1.71 for predicting no change", "least_change_taken_as_resolved": "0.8 eV"}}, "failed": {"a barrier's change between two metals on one substrate": "an error of 0.44 eV, against a bar of 0.40 and 0.38 for predicting no change", "work of separation": "an error in a change of 1.04 J/m², against a bar of 0.45 and 0.54 for predicting no change"}}, "known_limit": "Against measurements of liquid metals on crystals with a gap, this method's works of separation did worse than predicting no change. They are those of ideal, clean faces, and can be many times the measured ones, above all on diamond, SiC and nitrides. Our DFT code often warns that a k-mesh, which is shifted off Γ, lacks the crystal's symmetry. For 107 bulk crystals with that warning, the HSE06 gaps were within 0.1 eV of VASP's. Its effect on the slabs is untested.", "warnings": ["Nothing tests how far the two crystals would react in time, or whether this interface could be grown. Other faces, endings or oxygen contents can give very different values."], "caution": "Some of these results are doubtful; see the notes after them.", "substrate": {"formula": "CdSe", "space_group": "F-43m", "lattice_lengths_A": [6.111, 6.111, 6.111], "face": "(110)", "cells_in_the_ending": 1, "outer_planes_before_relaxing": "CdSe, CdSe at 2.2 Å", "on_the_relaxed_bare_face": "each element's outermost atom lies at a depth of 0.0 Å for Se and 0.7 Å for Cd", "hse06_gap_eV": 1.39, "r2scan_rvv10_gap_without_spin_orbit_coupling_eV": 1.01, "spin_orbit_coupling_included": true, "bare_ionisation_energy_eV": 6.18, "bare_electron_affinity_eV": 4.79}, "film": {"formula": "VB", "space_group": "Cmcm", "lattice_lengths_A": [3.031, 7.999, 2.955], "face": "(010)", "cells_in_the_ending": 1, "outer_planes_before_relaxing": "V, B at 0.7 Å, B at 1.7 Å, V at 2.4 Å", "on_the_relaxed_bare_face": "each element's outermost atom lies at a depth of 0.0 Å for V and 0.6 Å for B", "note": "The lattice lengths are the unstrained crystal's, and the bare levels the strained film's.", "bare_work_function_eV": 4.01}, "fit": "6 cells of VB(010) on 2 of CdSe(110), with [100] along [001], in 52.8 Å² and 116 atoms; the film is strained by +0.8% and −2.5% in the plane and +0.3% along its normal", "values": {"electron_barrier_eV": -0.32, "hole_barrier_eV": 1.71, "work_of_separation_J_per_m2": 2.11, "shortest_distance_across_A": 2.53, "interface_dipole_eV": -0.46}, "standard_errors": {"electron_barrier_eV": 0.32, "hole_barrier_eV": 0.32, "interface_dipole_eV": 0.32}, "definitions": {"electron_barrier_eV": "The substrate's conduction edge less the Fermi level.", "hole_barrier_eV": "The Fermi level less the substrate's valence edge.", "work_of_separation_J_per_m2": "The energy to part the interface into two relaxed slabs, with the film still strained.", "shortest_distance_across_A": "The shortest distance between an atom of the substrate and one of the film.", "interface_dipole_eV": "How far joining raises the film's levels against the substrate's, from where a common vacuum level puts them.", "standard_errors": "Rough allowances for tied endings, a field in a slab, charge in r²SCAN's bands or a semimetal's gap on the k-mesh. They aren't statistical, and leave out the method's own error."}, "search": ["the learned potential PET-MAD, with D3's dispersion, relaxed 32 placings of 2 pairs of endings, and has a work of separation of 2.31 J/m² for this one", "CdSe ends, before relaxing and in one cell of its face, in CdSe, CdSe at 2.2 Å", "VB ends, before relaxing and in one cell of its face, in V, B at 0.7 Å, B at 1.7 Å, V at 2.4 Å"], "other_endings": ["in the same DFT with VB ending in B, V at 0.7 Å, V at 2.3 Å, B at 3.0 Å, which ranks 1.56 J/m² behind: electron barrier −0.54 eV, hole barrier 1.93 eV, dipole +1.10 eV and work of separation 0.87 J/m², with a bare work function of 5.35 eV for VB and B–Se nearest across (its joined cell's furthest atom, of Se, moved 1.09 Å; less sure, for charge in r²SCAN's own bands, a negative barrier and the start of a reaction or of mixing)"], "bonding": "shortest distance across 2.53 Å (V–Se, the film's atom first); contacts within 1.17 times their covalent radii and 0.7 Å of both atoms' shortest: V–Se 15.1 per nm² at 2.53–2.86 Å, B–Cd 3.8 per nm² at 2.60–2.66 Å, V–Cd 15.1 per nm² at 2.81–3.01 Å", "structure": {"cell_A": [[0.0, 6.111, 0.0], [-8.642, 0.0, 0.0], [0.0, 0.0, 48.0]], "symbols": "Cd Se Cd Se Cd Se Cd Se Cd Se Cd Se Cd Se Cd Se Cd Se Cd Se Cd Se Cd Se Cd Se Cd Se Cd Se Cd Se Cd Se Cd Se Cd Se Cd Se Cd Se Cd Se V B B V V B B V V B B V V B B V V B B V V B B V V B B V V B B V V B B V V B B V V B B V V B B V V B B V V B B V V B B V V B B V V B B V V B B V", "substrate_atoms": 44, "positions_from_the_learned_potential_A": [[-4.32, 0.48, 7.66], [-2.15, 1.69, 6.93], [-2.16, 3.07, 9.15], [-4.32, 4.6, 9.32], [-4.32, 0.04, 11.48], [-2.16, 1.57, 11.39], [-2.16, 3.06, 13.59], [-4.32, 4.58, 13.59], [-4.32, 0.0, 15.75], [-2.16, 1.53, 15.75], [-2.16, 3.06, 17.91], [-4.32, 4.58, 17.91], [-4.32, 0.0, 20.07], [-2.16, 1.53, 20.07], [-2.16, 3.06, 22.23], [-4.32, 4.58, 22.23], [-4.3, 6.1, 24.38], [-2.16, 1.56, 24.44], [-2.12, 3.12, 26.53], [-4.38, 4.49, 26.48], [-4.65, 5.49, 28.88], [-2.09, 2.29, 29.12], [-8.64, 0.48, 7.66], [-6.48, 1.69, 6.93], [-6.48, 3.07, 9.15], [-8.64, 4.6, 9.32], [-8.64, 0.04, 11.48], [-6.48, 1.57, 11.39], [-6.48, 3.06, 13.59], [0.0, 4.58, 13.59], [0.0, 0.0, 15.75], [-6.48, 1.53, 15.75], [-6.48, 3.06, 17.91], [0.0, 4.58, 17.91], [0.0, 0.0, 20.07], [-6.48, 1.53, 20.07], [-6.48, 3.06, 22.23], [0.0, 4.58, 22.23], [-0.01, 0.06, 24.3], [-6.47, 1.51, 24.39], [-6.64, 3.09, 26.42], [-0.04, 4.78, 26.55], [-7.58, 5.4, 28.83], [-7.32, 2.31, 29.05], [-1.84, 0.77, 41.07], [-0.4, 2.29, 40.49], [-1.84, 2.3, 39.49], [-0.4, 3.82, 38.8], [-1.84, 2.3, 37.16], [-0.4, 0.77, 36.49], [-1.84, 0.77, 35.49], [-0.4, 2.3, 34.84], [-1.84, 0.75, 33.18], [-0.4, 2.3, 32.56], [-1.84, 2.3, 31.67], [-0.42, 3.67, 30.75], [-1.84, 3.82, 41.07], [-0.4, 5.35, 40.49], [-1.84, 5.35, 39.49], [-0.4, 0.77, 38.8], [-1.84, 5.35, 37.16], [-0.4, 3.82, 36.49], [-1.84, 3.82, 35.49], [-0.4, 5.35, 34.81], [-1.84, 3.85, 33.18], [-0.41, 5.35, 32.41], [-1.83, 5.35, 31.43], [-0.43, 0.93, 30.75], [-4.72, 0.77, 41.07], [-3.28, 2.29, 40.49], [-4.72, 2.3, 39.49], [-3.28, 3.82, 38.8], [-4.72, 2.3, 37.16], [-3.28, 0.77, 36.49], [-4.72, 0.77, 35.49], [-3.28, 2.3, 34.82], [-4.72, 0.76, 33.16], [-3.3, 2.3, 32.53], [-4.72, 2.3, 31.5], [-3.23, 3.77, 30.85], [-4.72, 3.82, 41.07], [-3.28, 5.35, 40.49], [-4.72, 5.35, 39.49], [-3.28, 0.77, 38.8], [-4.72, 5.35, 37.16], [-3.28, 3.82, 36.49], [-4.72, 3.82, 35.49], [-3.28, 5.35, 34.81], [-4.72, 3.83, 33.16], [-3.27, 5.35, 32.45], [-4.71, 5.34, 31.49], [-3.25, 0.82, 30.84], [-7.61, 0.77, 41.07], [-6.16, 2.29, 40.49], [-7.6, 2.3, 39.49], [-6.16, 3.82, 38.8], [-7.6, 2.3, 37.16], [-6.16, 0.77, 36.49], [-7.6, 0.77, 35.49], [-6.16, 2.3, 34.82], [-7.61, 0.75, 33.17], [-6.15, 2.29, 32.51], [-7.61, 2.29, 31.64], [-6.19, 3.78, 30.82], [-7.61, 3.82, 41.07], [-6.16, 5.35, 40.49], [-7.6, 5.35, 39.49], [-6.16, 0.77, 38.8], [-7.6, 5.35, 37.16], [-6.16, 3.82, 36.49], [-7.6, 3.82, 35.49], [-6.16, 5.35, 34.81], [-7.61, 3.84, 33.17], [-6.17, 5.35, 32.44], [-7.63, 5.35, 31.46], [-6.18, 0.8, 30.8]], "relaxed_positions_A": [[-4.32, 0.48, 7.66], [-2.15, 1.69, 6.93], [-2.16, 3.07, 9.15], [-4.32, 4.6, 9.32], [-4.32, 0.04, 11.48], [-2.16, 1.57, 11.39], [-2.16, 3.06, 13.59], [-4.32, 4.58, 13.59], [-4.32, 0.0, 15.75], [-2.16, 1.53, 15.75], [-2.16, 3.06, 17.91], [-4.32, 4.58, 17.91], [-4.32, 0.0, 20.07], [-2.16, 1.53, 20.07], [-2.16, 3.06, 22.23], [-4.32, 4.58, 22.23], [-4.28, 6.09, 24.41], [-2.16, 1.55, 24.41], [-2.13, 3.07, 26.56], [-4.36, 4.47, 26.47], [-4.66, 5.5, 28.89], [-2.07, 2.29, 29.13], [-8.64, 0.48, 7.66], [-6.48, 1.69, 6.93], [-6.48, 3.07, 9.15], [-8.64, 4.6, 9.32], [-8.64, 0.04, 11.48], [-6.48, 1.57, 11.39], [-6.48, 3.06, 13.59], [0.0, 4.58, 13.59], [0.0, 0.0, 15.75], [-6.48, 1.53, 15.75], [-6.48, 3.06, 17.91], [0.0, 4.58, 17.91], [0.0, 0.0, 20.07], [-6.48, 1.53, 20.07], [-6.48, 3.06, 22.23], [0.0, 4.58, 22.23], [-0.0, 0.05, 24.33], [-6.46, 1.5, 24.36], [-6.61, 3.08, 26.43], [-0.05, 4.73, 26.52], [-7.59, 5.43, 28.83], [-7.27, 2.33, 29.05], [-1.85, 0.77, 41.1], [-0.41, 2.29, 40.52], [-1.85, 2.3, 39.51], [-0.41, 3.83, 38.83], [-1.85, 2.3, 37.19], [-0.41, 0.77, 36.52], [-1.85, 0.77, 35.51], [-0.4, 2.3, 34.85], [-1.84, 0.75, 33.2], [-0.4, 2.3, 32.56], [-1.85, 2.3, 31.69], [-0.43, 3.67, 30.75], [-1.85, 3.83, 41.1], [-0.41, 5.35, 40.52], [-1.85, 5.35, 39.51], [-0.41, 0.77, 38.83], [-1.85, 5.35, 37.19], [-0.41, 3.83, 36.52], [-1.85, 3.83, 35.51], [-0.41, 5.35, 34.84], [-1.84, 3.84, 33.2], [-0.41, 5.35, 32.43], [-1.84, 5.36, 31.47], [-0.45, 0.93, 30.76], [-4.73, 0.77, 41.1], [-3.29, 2.29, 40.52], [-4.73, 2.3, 39.51], [-3.29, 3.83, 38.83], [-4.73, 2.3, 37.19], [-3.29, 0.77, 36.52], [-4.73, 0.77, 35.51], [-3.29, 2.3, 34.85], [-4.73, 0.76, 33.18], [-3.31, 2.3, 32.55], [-4.72, 2.3, 31.52], [-3.24, 3.77, 30.85], [-4.73, 3.83, 41.1], [-3.29, 5.35, 40.52], [-4.73, 5.35, 39.51], [-3.29, 0.77, 38.83], [-4.73, 5.35, 37.19], [-3.29, 3.83, 36.52], [-4.73, 3.83, 35.51], [-3.29, 5.35, 34.83], [-4.73, 3.84, 33.18], [-3.28, 5.35, 32.47], [-4.72, 5.34, 31.49], [-3.23, 0.84, 30.84], [-7.61, 0.77, 41.1], [-6.17, 2.29, 40.52], [-7.61, 2.3, 39.51], [-6.17, 3.83, 38.83], [-7.61, 2.3, 37.19], [-6.17, 0.77, 36.52], [-7.61, 0.77, 35.51], [-6.17, 2.3, 34.85], [-7.61, 0.74, 33.19], [-6.16, 2.29, 32.53], [-7.61, 2.29, 31.64], [-6.19, 3.78, 30.83], [-7.61, 3.83, 41.1], [-6.17, 5.35, 40.52], [-7.61, 5.35, 39.51], [-6.17, 0.77, 38.83], [-7.61, 5.35, 37.19], [-6.17, 3.83, 36.52], [-7.61, 3.83, 35.51], [-6.17, 5.35, 34.84], [-7.61, 3.85, 33.18], [-6.17, 5.35, 32.45], [-7.62, 5.35, 31.49], [-6.19, 0.81, 30.81]], "largest_force_eV_per_A": 0.025}, "notes_on_the_results": {"warnings": ["The Fermi level has reached r²SCAN's own conduction band, whose carriers hold it back, so the barriers are less sure. The edges are read just behind the relaxed atoms.", "A negative barrier's size isn't reliable, since the edges were corrected after the charge had settled, and the k-mesh misses the band's extremum. It means that there is little or no barrier, and that the other is about the gap.", "The joined cell has rearranged, moving an atom of Cd in CdSe by 1.3 Å, and another search could end elsewhere.", "The crystals have begun to react or mix, and the values include that. These atoms have lost at least half of their shortest bonds to their own crystal, and are bonded to the other: 1 Cd of CdSe (from Se to B) and 1 Se of CdSe (from Cd to V)."]}, "run_times": ["structure search with the learned potential PET-MAD and D3 (116 atoms): 200 s on 16 vCPUs (AMD EPYC).", "r²SCAN+rVV10 potentials and edges of a bulk crystal in our DFT code (2 atoms): 6 s on 16 vCPUs (Intel Xeon).", "HSE06 band edges of a bulk crystal in our DFT code (2 atoms): 11 s on 16 vCPUs (Intel Xeon).", "r²SCAN+rVV10 relaxation of a slab in our DFT code, 5 runs (44 to 116 atoms): 49 to 462 s each on 16 vCPUs (AMD EPYC, Intel Xeon).", "r²SCAN+rVV10 single point of a slab in our DFT code, 5 runs (44 to 116 atoms): 27 to 816 s each on 16 vCPUs (AMD EPYC, Intel Xeon)."]}